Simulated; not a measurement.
{"property": "how strain changes a point defect's energies", "host": "monoclinic HfO2", "formula": "HfO2", "defect": "Si on a site of Hf paired with an interstitial O", "symbol": "Si_Hf–O_i", "method": "Plane-wave PAW DFT, in a supercell of 144 sites with one k-point away from Γ, Gaussian smearing of 0.01 eV and no symmetry, at 0 K and without vibrations, dispersion or spin–orbit coupling. Each charge starts from its own lowest site, structure and spin, which a search of many sites, rebonded shapes and random moves had found in r²SCAN and HSE06, without strain and with an older build. HSE06 relaxed the atoms to 0.005 eV/Å without strain, and to 0.01 at each strain of the series. DD-r²SCAN and r²SCAN each moved the atoms again, without strain. Each method has its own lattice and elastic constants, and its cutoff's middle is 510 eV in HSE06, 570 eV in DD-r²SCAN and 570 eV in r²SCAN. DD-r²SCAN is a dielectric-dependent global hybrid on r²SCAN, whose 22.0% of exact exchange is the inverse of r²SCAN's optical permittivity. Each relaxed cell was searched for lower electronic states, with an open shell's net spin held. A strained one starts from the unstrained structure and magnetic order, so another form may come lower under strain. Dipoles come from the stress less the perfect supercell's, averaged over the defect's own symmetry. Charged formation energies have Kumagai and Oba's correction, with r²SCAN's static permittivity and its slope in the strain. Their dipoles take the band edge's own slope, in place of the program's estimated offset.", "known_error": "Against measurements, and as a share of their mean size, HSE06 missed the volumes of 12 dopants in Si, Ge, GaAs and diamond by 20% on average, the pressure shifts of 16 levels in Si, Ge, GaAs and InP by 19%, and the traceless dipoles of 6 defects in Si and diamond by 26%, with every clear sign right. Most of those levels' shifts are largely the band's own. No other host was checked, and so no oxide or nitride.", "definitions": "Strain and stress are positive in tension. The conventional cell's a lies along x and its b in the plane of x and y, and tensors are listed as xx, yy, zz, yz, xz and xy. The elastic dipole is minus the formation energy's slope in the strain, with the atoms' chemical potentials fixed. The relaxation volume is that energy's slope in the pressure, where 1 Å³ is 6.24 meV/GPa. It's the crystal's change of volume at a fixed number of sites. An atom's listed neighbours are only its nearest, and may leave out bonds that are over about a tenth longer. A charged defect's values depend on where its electrons go, and have the Fermi level tied to the valence band's top unless they name the conduction band. Where a strain splits either edge, dipoles and slopes take its mean, while the series takes the highest valence state and the lowest conduction one. Under biaxial strain the crystal is a film on the named plane with a free face, and under uniaxial stress a bar along the named direction with free sides, both by linear elasticity. The values hold only for the printed form and its copies under the host's symmetry. Any form on an unlike site or along an unlike bond wasn't strained, though it can lie close in energy and have slopes of the other sign.", "notes": ["By the search it can also take the charge -4 and +2, at which it wasn't strained.", "All the methods share a supercell and k-point that needn't have the host's symmetry. Where an unpaired electron has nearly equal orbitals to choose from, that can pick one or turn the dipole."], "host_crystal": {"space_group": "P2_1/c", "a_b_c_Å": {"HSE06": [5.127, 5.174, 5.302], "DD-r²SCAN": [5.102, 5.164, 5.274], "r²SCAN": [5.113, 5.182, 5.295]}, "β_in_HSE06_degrees": 99.6, "volume_per_atom_Å3": {"HSE06": 11.56, "DD-r²SCAN": 11.42, "r²SCAN": 11.53}, "bulk_modulus_GPa": {"HSE06": 209, "DD-r²SCAN": 202, "r²SCAN": 195}, "elastic_constants_in_HSE06_GPa": {"C11": 358, "C12": 180, "C13": 107, "C15": 45, "C22": 421, "C23": 174, "C25": -9, "C33": 305, "C35": 2, "C44": 97, "C46": -11, "C55": 101, "C66": 141}, "band_gap_eV": {"HSE06": 5.72, "DD-r²SCAN": 6.59, "r²SCAN": 4.59}, "gap_under_pressure_meV_per_GPa": {"HSE06": 0.4, "DD-r²SCAN": 7.8, "r²SCAN": 5.4}, "dipole_to_add_per_unit_charge_for_the_conduction_band_in_HSE06_eV": [0.9, 1.7, -2.1, 0.0, -2.7, 0.0]}, "states": [{"charge": 1, "net_spin_μB": 1, "structure_in_HSE06": {"point_group_within_0.04_Å": "1", "in_words": "One Si has 6 O at 1.72 to 1.88 Å, and lies 0.63 Å from a site of Hf, which in the perfect crystal has 7 neighbours at a mean 2.15 Å. One O has 1 O at 1.31 Å and 1 Hf at 2.21 Å, and lies 0.57 Å from a site of O, which in the perfect crystal has 3 neighbours at a mean 2.08 Å. One O lies between the sites, with 1 O at 1.31 Å and 1 Si at 1.83 Å. The host's other largest moves are O by 0.41 Å, O by 0.38 Å, O by 0.35 Å and O by 0.35 Å. The largest moments, in μB, are 0.50 on O and 0.33 on O.", "nearest_atoms_Å": ["O 0.38 1.19 -0.13", "O 0.31 -0.07 -0.49", "Si -0.70 -1.11 0.64", "O -1.66 -2.24 1.51", "O 0.86 -1.96 0.66", "O 0.02 -0.23 2.05", "O -1.32 -1.90 -0.88", "O -2.03 0.18 0.98", "Hf 2.43 2.02 -0.21", "O -1.80 0.61 -1.68"]}, "Bader_charges_and_volumes_in_HSE06": "Si +3.30 e and 2.7 Å³; O -0.48 e and 10.0 Å³; O -0.45 e and 9.8 Å³; the perfect host's Hf +2.77 e and 9.8 Å³; the perfect host's O -1.39 e and 12.5 Å³", "elastic_dipole_eV": {"HSE06": [-5.9, -0.7, 6.6, -9.1, 1.9, 2.1], "DD-r²SCAN": [-6.3, -1.4, 6.2, -9.4, 1.9, 2.0], "r²SCAN": [-5.2, -1.0, 5.3, -8.3, 1.6, 2.0]}, "relaxation_volume_Å3": {"HSE06": 0.2, "DD-r²SCAN": 0.0, "r²SCAN": 0.1}, "relaxation_volume_with_the_Fermi_level_at_the_conduction_band_Å3": {"HSE06": 0.3, "DD-r²SCAN": 1.3, "r²SCAN": 1.0}, "slopes_of_the_formation_energy": {"meV_per_%_of_biaxial_strain": {"(0 0 1)": {"HSE06": 133, "DD-r²SCAN": 142, "r²SCAN": 117}}, "meV_per_%_of_strain_under_uniaxial_stress": {"[1 0 0]": {"HSE06": 74, "DD-r²SCAN": 72, "r²SCAN": 61}}}}, {"charge": 0, "net_spin_μB": 0, "structure_in_HSE06": {"point_group_within_0.1_Å": "1", "in_words": "One Si has 5 O at 1.67 to 1.82 Å, and lies 0.48 Å from a site of Hf, which in the perfect crystal has 7 neighbours at a mean 2.15 Å. One O has 1 O at 1.40 Å and 2 Hf at 2.09 to 2.13 Å, and lies 0.66 Å from a site of O, which in the perfect crystal has 4 neighbours at a mean 2.20 Å. One O has 1 O at 1.40 Å, 1 Si at 1.82 Å and 1 Hf at 2.32 Å, and lies 0.94 Å from a site of O, which in the perfect crystal has 4 neighbours at a mean 2.20 Å. The host's other largest moves are O by 0.54 Å and O by 0.41 Å.", "nearest_atoms_Å": ["Si 0.53 1.03 0.90", "O -0.20 -1.21 -0.43", "O -0.35 0.18 -0.46", "O 1.26 2.22 -0.02", "O 1.02 1.49 2.48", "O 1.76 -0.20 0.96", "O -1.04 1.81 1.43", "Hf -2.05 -1.82 0.33", "Hf 0.67 -2.33 -2.02", "O -1.15 2.18 -1.31", "Hf -1.62 0.48 -2.39"]}, "Bader_charges_and_volumes_in_HSE06": "Si +3.28 e and 2.9 Å³; O -0.72 e and 9.2 Å³; O -0.83 e and 10.5 Å³", "elastic_dipole_eV": {"HSE06": [1.4, 7.0, 11.5, -1.0, 0.5, -4.4], "DD-r²SCAN": [2.0, 6.8, 13.0, -0.7, 0.3, -5.0], "r²SCAN": [2.5, 7.4, 12.9, -0.6, 0.2, -4.9]}, "relaxation_volume_Å3": {"HSE06": 5.2, "DD-r²SCAN": 6.4, "r²SCAN": 6.7}, "slopes_of_the_formation_energy": {"meV_per_%_of_biaxial_strain": {"(0 0 1)": {"HSE06": 22, "DD-r²SCAN": 37, "r²SCAN": 24}}, "meV_per_%_of_strain_under_uniaxial_stress": {"[1 0 0]": {"HSE06": 30, "DD-r²SCAN": 17, "r²SCAN": 16}}}}, {"charge": -2, "net_spin_μB": 0, "structure_in_HSE06": {"point_group_within_0.1_Å": "1", "in_words": "One Si has 4 O at 1.63 to 1.68 Å, and lies 0.64 Å from a site of Hf, which in the perfect crystal has 7 neighbours at a mean 2.15 Å. One O lies between the sites, with 4 Hf at 2.18 to 2.25 Å and 4 O at 2.42 to 2.59 Å. One O lies between the sites, with 2 Hf at 2.03 to 2.08 Å, 1 Hf at 2.33 Å and 2 O at 2.41 to 2.43 Å. A site of O, which in the perfect crystal has 3 neighbours at a mean 2.08 Å, is empty, with 1 Hf at 1.72 Å, 1 Hf at 1.94 Å and 1 Hf at 2.27 Å from its middle. The host's other largest moves are O by 0.67 Å, O by 0.52 Å, O by 0.45 Å and O by 0.38 Å.", "nearest_atoms_Å": ["O -0.33 -0.28 -0.30", "O 0.47 0.95 -2.23", "Si -0.20 -1.13 3.62", "O -1.42 -2.10 3.13", "O -0.84 0.21 4.33", "O 0.83 -2.09 4.53", "O -0.09 -0.45 2.10", "Hf -1.33 1.40 -1.41", "Hf 1.13 -0.98 -1.85", "Hf 0.92 1.03 0.93", "Hf -1.78 -1.26 1.06", "Hf 1.56 1.10 -4.28", "O 0.65 -0.69 -3.99", "O -2.81 0.06 -0.23", "O -0.83 2.13 0.51", "O 2.29 0.24 2.29"]}, "Bader_charges_and_volumes_in_HSE06": "Si +3.28 e and 3.1 Å³; O -1.37 e and 11.3 Å³; O -1.34 e and 11.4 Å³", "elastic_dipole_eV": {"HSE06": [1.1, -5.8, -4.5, 7.9, 3.5, 8.1], "DD-r²SCAN": [2.1, -7.7, -1.5, 8.5, 3.4, 8.3], "r²SCAN": [2.4, -6.7, -1.6, 8.0, 3.4, 8.0]}, "relaxation_volume_Å3": {"HSE06": -2.3, "DD-r²SCAN": -0.9, "r²SCAN": -0.9}, "relaxation_volume_with_the_Fermi_level_at_the_conduction_band_Å3": {"HSE06": -2.4, "DD-r²SCAN": -3.4, "r²SCAN": -2.6}, "slopes_of_the_formation_energy": {"meV_per_%_of_biaxial_strain": {"(0 0 1)": {"HSE06": 16, "DD-r²SCAN": 52, "r²SCAN": 38}}, "meV_per_%_of_strain_under_uniaxial_stress": {"[1 0 0]": {"HSE06": -23, "DD-r²SCAN": -36, "r²SCAN": -35}}}}], "levels": [{"transition": "(+1/0)", "above_the_valence_band_eV": {"HSE06": 1.14, "DD-r²SCAN": 1.58, "r²SCAN": 0.51}, "growth_of_its_distance_from_the_valence_band_meV_per_GPa": {"HSE06": 31, "DD-r²SCAN": 39, "r²SCAN": 41}, "growth_of_its_distance_from_the_conduction_band_meV_per_GPa": {"HSE06": -31, "DD-r²SCAN": -32, "r²SCAN": -35}}, {"transition": "(0/-2)", "above_the_valence_band_eV": {"HSE06": 2.51, "DD-r²SCAN": 2.82, "r²SCAN": 1.6}, "growth_of_its_distance_from_the_valence_band_meV_per_GPa": {"HSE06": -24, "DD-r²SCAN": -23, "r²SCAN": -24}, "growth_of_its_distance_from_the_conduction_band_meV_per_GPa": {"HSE06": 24, "DD-r²SCAN": 31, "r²SCAN": 29}}], "agreement_of_the_methods": "Each of the defect's volumes and slopes has 3 methods. Of the 14 that aren't close to zero, they agree on every sign, and their range is a median 26% of the largest size. They agree on the order of the charges' volumes.", "series_in_HSE06": {"hydrostatic_pressure": {"volume_change_%": [-1.5, 0.0, 1.5], "pressure_GPa": [3.05, 0.0, -3.16], "band_gap_eV": [5.732, 5.718, 5.723], "charge_+1": {"change_in_formation_energy_meV": [1, 0, -16], "the_same_at_the_conduction_band_meV": [15, 0, -11], "mean_distance_from_Si_to_its_6_nearest_O_Å": [1.804, 1.807, 1.811], "mean_distance_from_O_to_its_1_nearest_O_Å": [1.306, 1.306, 1.306]}, "charge_0": {"change_in_formation_energy_meV": [111, 0, -97], "mean_distance_from_Si_to_its_5_nearest_O_Å": [1.755, 1.757, 1.759], "mean_distance_from_O_to_its_1_nearest_O_Å": [1.401, 1.404, 1.408]}, "charge_-2": {"change_in_formation_energy_meV": [-31, 0, 56], "mean_distance_from_Si_to_its_4_nearest_O_Å": [1.654, 1.656, 1.658], "mean_distance_from_O_to_its_4_nearest_Hf_Å": [2.217, 2.224, 2.231], "mean_distance_from_O_to_its_2_nearest_Hf_Å": [2.053, 2.052, 2.05]}, "(+1/0)_above_the_valence_band_eV": [1.253, 1.144, 1.063], "(0/-2)_above_the_valence_band_eV": [2.44, 2.51, 2.587]}, "biaxial_strain_on_(0 0 1)": {"strain_%": [-2.0, -1.0, 0.0, 1.0, 2.0], "stress_GPa": [-8.91, -4.41, 0.0, 4.24, 8.28], "volume_change_per_unit_strain": 1.08, "band_gap_eV": [5.882, 5.782, 5.718, 5.67, 5.63], "rise_of_the_valence_top_beyond_its_mean_slope_meV": [-37, -8, 0, -7, -28], "charge_+1": {"change_in_formation_energy_meV": [-360, -156, 0, 111, 180], "the_same_at_the_conduction_band_meV": [-196, -92, 0, 63, 92], "mean_distance_from_Si_to_its_6_nearest_O_Å": [1.793, 1.8, 1.807, 1.813, 1.818], "mean_distance_from_O_to_its_1_nearest_O_Å": [1.301, 1.303, 1.306, 1.309, 1.311]}, "charge_0": {"change_in_formation_energy_meV": [-155, -49, 0, -5, -58], "mean_distance_from_Si_to_its_5_nearest_O_Å": [1.748, 1.752, 1.757, 1.761, 1.764], "mean_distance_from_O_to_its_1_nearest_O_Å": [1.4, 1.402, 1.404, 1.408, 1.411]}, "charge_-2": {"change_in_formation_energy_meV": [-22, -19, 0, 9, -7], "mean_distance_from_Si_to_its_4_nearest_O_Å": [1.654, 1.655, 1.656, 1.657, 1.656], "mean_distance_from_O_to_its_4_nearest_Hf_Å": [2.218, 2.222, 2.224, 2.226, 2.228], "mean_distance_from_O_to_its_2_nearest_Hf_Å": [2.035, 2.043, 2.052, 2.062, 2.072]}, "(+1/0)_above_the_valence_band_eV": [1.349, 1.25, 1.144, 1.028, 0.906], "(0/-2)_above_the_valence_band_eV": [2.577, 2.526, 2.51, 2.518, 2.536]}, "uniaxial_stress_along_[1 0 0]": {"strain_%": [-1.0, 0.0, 1.0], "stress_GPa": [-2.48, 0.0, 2.59], "volume_change_per_unit_strain": 0.49, "band_gap_eV": [5.737, 5.718, 5.7], "charge_+1": {"change_in_formation_energy_meV": [-72, 0, 71], "the_same_at_the_conduction_band_meV": [-54, 0, 53], "mean_distance_from_Si_to_its_6_nearest_O_Å": [1.805, 1.807, 1.809], "mean_distance_from_O_to_its_1_nearest_O_Å": [1.305, 1.306, 1.307]}, "charge_0": {"change_in_formation_energy_meV": [-27, 0, 32], "mean_distance_from_Si_to_its_5_nearest_O_Å": [1.757, 1.757, 1.757], "mean_distance_from_O_to_its_1_nearest_O_Å": [1.404, 1.404, 1.405]}, "charge_-2": {"change_in_formation_energy_meV": [22, 0, -25], "mean_distance_from_Si_to_its_4_nearest_O_Å": [1.656, 1.656, 1.656], "mean_distance_from_O_to_its_4_nearest_Hf_Å": [2.225, 2.224, 2.223], "mean_distance_from_O_to_its_2_nearest_Hf_Å": [2.052, 2.052, 2.052]}, "(+1/0)_above_the_valence_band_eV": [1.189, 1.144, 1.105], "(0/-2)_above_the_valence_band_eV": [2.535, 2.51, 2.482]}}, "run_times": ["HSE06 relaxation and search for lower states of the perfect supercell, in the DFT code (144 atoms): 42 s on one H200.", "HSE06 relaxation and search for lower states, in the DFT code, 3 runs (145 atoms): 40 to 42 s each on one H200.", "HSE06 relaxations and searches for lower states under strain of the perfect supercell, in the DFT code, 2 runs (144 atoms): 76 to 92 s each on one H200.", "HSE06 relaxations and searches for lower states under strain of the perfect supercell, in the DFT code (144 atoms): 138 s on one H100.", "HSE06 relaxations and searches for lower states under strain, in the DFT code, 3 runs (145 atoms): 254 to 291 s each on one H200.", "DD-r²SCAN relaxation and search for lower states of the perfect supercell, in the DFT code (144 atoms): 56 s on one H200.", "DD-r²SCAN relaxation and search for lower states, in the DFT code, 3 runs (145 atoms): 54 to 70 s each on one H200.", "r²SCAN relaxation and search for lower states of the perfect supercell, in the DFT code (144 atoms): 178 s on 16 vCPUs (AMD EPYC).", "r²SCAN relaxation and search for lower states, in the DFT code, 3 runs (145 atoms): 186 to 408 s each on 16 vCPUs (AMD EPYC, Intel Xeon)."]}